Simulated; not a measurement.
{"property": "segregation of a dopant, solute or vacancy to a planar fault", "host": "GaAs", "host_structure": "zinc-blende", "fault": "intrinsic stacking fault on (1 1 1)", "guest": "B on a site of Ga, neutral", "series": ["Guests on sites of Ga at the intrinsic stacking fault on (1 1 1) in zinc-blende GaAs"], "definition": "A segregation energy is that of the cell with the guest at a site, less that with it at the reference, 12.7 Å from the fault's middle. A negative one means that the fault binds the guest. The record is for this charge alone, which needn't be the stable one.", "method": "r²SCAN in VASP 6.6.1, with plane waves and PAW, in a fixed periodic cell of 192 sites, in which the faults lie 26 Å apart and the guest 13.9 Å from its images. The learned potential PET-MAD, which knows no charge, relaxed 20 starts, with the guest or its neighbours pushed off each site. r²SCAN relaxed every atom, from each ideal site, shaken and without symmetry. It took the PAW files As, Ga and B, and our own optimiser moved the atoms. Any Bader charges are critic2's, on VASP's grid, and any moments are within the PAW spheres. The plane waves had a cutoff of 400 eV, with Gaussian smearing of 0.01 eV, and energies are taken to zero width. The k-mesh was 2×2×1, shifted off Γ. Each final structure was run with and without spin, unless it had closed shells and a gap of over 0.4 eV, and the lower state kept. HSE06 and PBEsol repeated the main sites as single points on r²SCAN's structures, at 400 and 400 eV. The structures were scaled by 1.002 for PBEsol, which brings the pure host to that functional's own volume. HSE06 began from r²SCAN's spin, at the one k-point (¼, ¼, ¼) and with a coarser grid for the orbitals, and its energies add r²SCAN's change from those to its own mesh and grid. There is no spin–orbit coupling, and no vibration or temperature. Neighbours are listed out to 3.00 Å, or to 1.22 times the nearest one's distance if that is more. The clean fault's and the perfect crystal's values are from smaller cells, with their own meshes and cutoffs.", "known_errors": "No segregation energy has been checked against a measurement. Wider or longer cells moved ten guests' energies by 0.003 eV (3%) on average, and at most by 0.019. A search with about three times the starts, and harder shakes, changed one of 32 cases drawn at random by over 0.01 eV: an interstitial H, by 0.08. None of those guests had a lone pair. Any checks and tests that are quoted were made in another program, our DFT code, on like cells. On 33 cases in semiconductors, the two programs' segregation energies differed on average by 0.005 eV (2%) in r²SCAN and 0.004 (2%) in HSE06, and at most by 0.04 of 1.5 eV.", "segregation_energy_on_the_site_nearest_the_fault's_middle_eV": {"r2SCAN": 0.041, "HSE06": 0.035, "PBEsol": 0.031}, "agreement": "The methods agree on the sign. They span 0.01, or 28% of their mean size.", "lowest_site_near_the_fault": {"height_ang": 3.7, "segregation_energy_eV": {"r2SCAN": -0.007, "HSE06": -0.009, "PBEsol": -0.011}}, "sites": [{"height_ang": 0.41, "segregation_energy_eV": {"r2SCAN": 0.041, "HSE06": 0.035, "PBEsol": 0.031}, "r2SCAN": {"without_the_guest": {"stacking": "hexagonal", "neighbours_ang": "3 As at 2.459, 1 As at 2.467"}, "neighbours_ang": "3 As at 2.168, 1 As at 2.192", "move_off_the_site_ang": 0.01, "bader_charge_e": 0.2, "gap_on_a_mesh_that_misses_the_band_edges_eV": 1.68}}, {"height_ang": -2.88, "segregation_energy_eV": {"r2SCAN": 0.057, "HSE06": 0.052, "PBEsol": 0.051}, "r2SCAN": {"without_the_guest": {"stacking": "hexagonal", "neighbours_ang": "3 As at 2.458, 1 As at 2.467"}, "neighbours_ang": "3 As at 2.171, 1 As at 2.195", "move_off_the_site_ang": 0.01, "bader_charge_e": 0.2, "gap_on_a_mesh_that_misses_the_band_edges_eV": 1.66}}, {"height_ang": 3.7, "segregation_energy_eV": {"r2SCAN": -0.007, "HSE06": -0.009, "PBEsol": -0.011}, "r2SCAN": {"without_the_guest": {"stacking": "cubic", "neighbours_ang": "4 As at 2.457"}, "neighbours_ang": "2 As at 2.169, 2 As at 2.172", "move_off_the_site_ang": 0.0, "bader_charge_e": 0.2, "gap_on_a_mesh_that_misses_the_band_edges_eV": 1.68}}, {"height_ang": 10.25, "segregation_energy_eV": {"r2SCAN": 0.0}, "r2SCAN": {"without_the_guest": {"stacking": "cubic", "neighbours_ang": "4 As at 2.456"}, "neighbours_ang": "2 As at 2.171, 2 As at 2.174", "move_off_the_site_ang": 0.0, "bader_charge_e": 0.2, "gap_on_a_mesh_that_misses_the_band_edges_eV": 1.67}}, {"height_ang": -12.71, "role": "the reference", "stands_at_eV": 0.0, "r2SCAN": {"without_the_guest": {"stacking": "cubic", "neighbours_ang": "4 As at 2.456"}, "neighbours_ang": "1 As at 2.168, 3 As at 2.174", "move_off_the_site_ang": 0.0, "bader_charge_e": 0.2, "gap_on_a_mesh_that_misses_the_band_edges_eV": 1.68}}], "change_in_the_fault's_energy_for_each_percent_of_those_sites_mJ_per_m2": {"about": "It's an estimate for dilute guests spread at random, with no segregation. One part sums the energies on the 3 atomic planes of Ga nearest the fault, and is uncertain by about 0.2, from the reference alone. The other is from the fault's own stress, as each per cent changes the lattice by −0.154%, taken as alike along all axes.", "r2SCAN": 0.1, "its_parts": {"from_the_sites": 1.0, "from_the_lattice": -1.0}}, "relaxation_volume_at_the_reference_from_the_cell's_pressure_r2SCAN_ang3": -21.1, "clean_fault_r2SCAN": {"energy_mJ_per_m2": 51.6, "expansion_along_the_normal_ang": 0.034, "volume_for_each_site_ang3": 22.84}, "perfect_crystal_r2SCAN": {"space_group": "F-43m (216)", "unstrained_cell_to_which_the_indices_refer": {"a_ang": 5.672, "b_ang": 5.672, "c_ang": 5.672, "alpha": 90.0, "beta": 90.0, "gamma": 90.0}, "bulk_modulus_at_fixed_shape_and_sites_GPa": 74, "unstrained_gap_on_its_own_denser_mesh_eV": 0.98}, "structures_r2SCAN": {"about": "The atoms are those nearest the guest, in Å from it, with z along the fault's normal.", "cell_ang": [[12.032, -6.947, 0.0], [0.0, 13.893, 0.0], [0.0, 0.0, 26.231]], "at_a_height_of_0.41_ang": ["B 0.000 0.000 0.000", "As -1.770 -1.022 -0.722", "As 0.001 2.045 -0.722", "As 1.772 -1.022 -0.722", "As 0.002 0.001 2.192", "Ga -3.926 0.019 0.018", "Ga -1.946 -3.411 0.018", "Ga -1.979 3.392 0.018", "Ga 1.981 3.392 0.018", "Ga 3.928 0.019 0.018", "Ga 1.949 -3.411 0.018", "Ga -1.954 -1.129 -3.217", "Ga 0.001 2.259 -3.216", "Ga 1.957 -1.129 -3.217", "Ga -1.965 -1.135 3.222", "Ga 0.003 2.274 3.223", "Ga 1.971 -1.135 3.223", "As 0.001 0.000 -4.146"], "at_the_reference": ["B 0.000 0.000 0.000", "As 0.002 -0.001 2.168", "As 1.774 1.026 -0.724", "As -0.001 -2.051 -0.723", "As -1.774 1.026 -0.725", "Ga 0.000 2.273 3.193", "Ga -1.969 -1.137 3.193", "Ga 1.970 -1.137 3.194", "Ga 0.000 -2.256 -3.207", "Ga 1.954 1.129 -3.209", "Ga -1.955 1.129 -3.210", "Ga 3.928 -0.010 0.003", "Ga -3.928 -0.010 0.002", "Ga -1.975 -3.398 0.004", "Ga 1.975 -3.397 0.004", "Ga 1.955 3.410 0.003", "Ga -1.956 3.409 0.002"]}, "run_times": ["r²SCAN relaxation of the perfect crystal, in VASP (2 atoms): 119 s on 16 vCPUs (AMD EPYC).", "r²SCAN relaxation of a fault, with single points of it and of the perfect crystal, in VASP (16 atoms): 490 s on 32 vCPUs (AMD EPYC).", "a search of a guest's sites and forms on the learned potential PET-MAD (192 atoms): 88 s on 16 vCPUs (AMD EPYC).", "r²SCAN runs of the wide cell without a guest, in VASP, 2 runs (192 atoms): 685 to 1,644 s each on 32 vCPUs (AMD EPYC).", "r²SCAN relaxation and single point of a guest at one site, in VASP, 5 runs (192 atoms): 1,815 to 2,703 s each on 32 vCPUs (AMD EPYC, Intel Xeon).", "HSE06 single points on r²SCAN's structures, in VASP, 4 runs (192 atoms): 3,073 to 3,457 s each on 32 vCPUs (AMD EPYC).", "PBEsol search for the perfect crystal's volume, in VASP (2 atoms): 22 s on 16 vCPUs (Intel Xeon).", "PBEsol single points on r²SCAN's structures, in VASP, 4 runs (192 atoms): 317 to 622 s each on 32 vCPUs (AMD EPYC)."]}